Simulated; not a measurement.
{"property": "local vibrational modes of a defect", "host": "polar orthorhombic HfO₂", "formula": "HfO2", "defect": "Sc on a site of Hf paired with Si on a site of Hf", "symbol": "Sc_Hf–Si_Hf", "charge": "-1", "space_group_of_the_host": "Pca2_1", "series": ["Local modes of Si on a site of Hf paired with another defect, in polar orthorhombic HfO₂", "Local modes of Sc_Hf–Si_Hf in polar orthorhombic HfO₂, by charge", "Local modes of Sc_Hf–Si_Hf(-1) across hosts"], "method": "Every value is calculated by DFT, and not measured, in the plane-wave PAW program VASP 6.6.1, and is in the meta-GGA r²SCAN unless it's under another method's name. The cell has 96 sites, on the lattice of r²SCAN in our DFT code, with one mean-value k-point, a cutoff of 500 eV and the PAW files Hf_sv_GW, O_GW_new, Sc_sv_GW and Si. Its charge has a uniform background, and its forces no correction for that. Each run began with a rough one in PBEsol, from neutral atoms, whose mismatch in charge can set off a BRMIX warning there. The form and spin that it starts from were the lowest at this charge in HSE06, in a search of many sites, shapes and spins in our DFT code, on an earlier build, in which this charge is stable for some Fermi levels. That leaves out states whose carrier spreads into the host's bands. Such a search misses a lower form in about 4% of cases. r²SCAN relaxed that start, and moved the light atom (Si#1) by ±0.02 Å along three axes. The other force constants began as the perfect supercell's in r²SCAN, with guessed springs for new bonds. Those that a local mode needs were then calculated, by further moves along it, until at least 95% of it lay along calculated moves. That analysis is by our own code. To compare methods, the screened hybrid HSE06 and the GGAs PBEsol and RPBE were each set to relax the defect in that cell, and to move it there along the highest of those modes, up to three (only the highest of a degenerate set), allowing for a small change in their shape. All keep that one lattice. Each method's own would change its values. There is no dispersion term, spin–orbit coupling, temperature or zero-point expansion of the lattice.", "lab_check": "For modes of heavier atoms, r²SCAN passed a check against 45 measured lines in semiconductors, with none in an oxide. It found no mode for one. Its harmonic values of the rest were 2.0% off on average and 9% at worst, and its changes between defects in one host were 8% off, with the right sign in 269 of the 270 that were over 3%. HSE06 was about 2% off, and PBEsol and RPBE 3 to 4% too low. Over both H and heavier atoms, 45 isotope shifts were 4.6% off. Most of the measured lines were read in abstracts, reviews and tables, and no mode in a gap of the host's bands was among them.", "known_error": "In 95 defects in oxides, nitrides and other crystals with wide gaps, a cell of about twice this size changed local modes by 0.5% on average and 2.6% at most, but for one that relaxed otherwise. A 2×2×2 k-mesh changed those of about 120 defects by 0.2% on average and 3% at most. Harder PAW files at 950 eV changed 115 defects' modes by 0.5% on average and 7% at most. Moving every atom changed three defects' by at most 0.2%. A mode near a band's edge can count as local in one cell and not in another, and one can be missed if it's weakly localised, above all in a gap, or if it lies mostly on a displaced neighbour. Under 1,000 cm⁻¹ HSE06's values, which come from its forces, are now and then rough. ", "definitions": "A local mode here lies outside the perfect crystal's phonon bands (over 1% above their top, or in a gap and 2.5% clear of them), and has at least 30% of its kinetic energy on the light atoms and their neighbours. The defect's other atoms may have modes of their own, which are given apart, and only where they were calculated and lie over 2% above the bands. The point group is that of the atoms within about 3 Å of the defect, to 0.05 Å. Modes that it makes degenerate are given as one, at their mean, since the cell's shape and its k-points can split them, and can lower the point group too. Wavenumbers are harmonic unless they're called anharmonic, and are for each element's commonest isotope. Whether a mode shows in infrared absorption or Raman scattering isn't calculated. A light atom's force constants and own wavenumbers are with every other atom held, along its three principal axes, and aren't lines of a spectrum. Its quartiles are those of the wavenumbers among which its kinetic energy along that axis is shared once all atoms move. Inside the host's bands these are rough, since they rest mostly on the perfect crystal's force constants, and are no sharp lines. A small v is a vacancy.", "notes": ["In the search r²SCAN preferred a somewhat different structure, so in r²SCAN this one may be metastable.", "PBEsol has no values, as by our test it relaxed to another structure, or put the unpaired electrons elsewhere.", "RPBE has no values, as by our test it relaxed to another structure, or put the unpaired electrons elsewhere."], "structure_in_r²SCAN": {"shape": "One Sc lies on a 7-fold site of Hf, with 7 O at 2.12 to 2.30 Å. One Si lies 0.59 Å from a 7-fold site of Hf, with 4 O at 1.67 to 1.75 Å. Those two atoms are 3.41 Å apart.", "point_group": "C1", "atoms_Å": {"Si#1": "0.000 0.000 0.000", "O#2": "0.888 1.122 -0.857", "O#3": "-0.480 0.592 1.486", "O#4": "-1.447 0.288 -0.866", "O#5": "1.104 -1.203 0.618", "Sc#6": "-2.581 2.212 -0.316"}, "largest_force_left_eV/Å": 0.007}, "electrons_in_r²SCAN": {"net_spin_μB": 0, "least_gap_within_one_spin_at_the_k_point_eV": 4.93, "energies_of_other_net_spins_above_it_unrelaxed_eV": {"2 μB": 4.97}}, "top_of_the_host's_phonon_bands_in_r²SCAN": "786 cm⁻¹, from the force constants of a perfect cell of 144 sites. Those lack the long-range field of the longest longitudinal optical waves, which may lie higher, or in a gap. Without that field a gap among the optical bands can also close, and a mode in it then isn't listed.", "local_modes": [{"r²SCAN_wavenumber_cm⁻¹": 850, "degeneracy": 1, "lies": "8% above the host's phonon bands", "shares_of_its_kinetic_energy": {"O#2": 0.41, "Si#1": 0.31, "O#3": 0.14}, "moves_for_a_longest_of_1": {"Si#1": "-0.27 -0.19 0.56", "O#2": "0.64 0.63 -0.43", "O#3": "0.17 -0.25 -0.51", "O#4": "-0.16 -0.01 -0.10", "O#5": "-0.02 0.06 -0.03"}, "changes_of_bonds_with_those_moves": {"Si#1–O#2": 1.55, "Si#1–O#3": -1.09, "Si#1–O#4": 0.26, "Si#1–O#5": -0.23}, "isotopes_in_r²SCAN": [{"change": "³⁰Si in place of ²⁸Si at Si#1", "wavenumber_cm⁻¹": 841, "shift_cm⁻¹": -8.3}, {"change": "¹⁸O in place of ¹⁶O at O#2", "wavenumber_cm⁻¹": 839, "shift_cm⁻¹": -10.4}], "by_method_cm⁻¹": {"r²SCAN": 850, "HSE06": 862}, "methods'_range_as_%_of_their_mean": 1.5}, {"r²SCAN_wavenumber_cm⁻¹": 829, "degeneracy": 1, "lies": "5% above the host's phonon bands, but so near them that the longest longitudinal optical waves, which the cell lacks, may reach it", "motion": "It mainly stretches O#3–Si#1.", "shares_of_its_kinetic_energy": {"O#3": 0.51, "O#2": 0.19, "Si#1": 0.13, "O#4": 0.05}, "moves_for_a_longest_of_1": {"Si#1": "0.05 -0.29 -0.23", "O#2": "0.41 0.41 -0.19", "O#3": "-0.14 0.55 0.82", "O#4": "-0.26 0.01 -0.16", "O#5": "0.09 -0.08 0.04"}, "changes_of_bonds_with_those_moves": {"Si#1–O#2": 0.64, "Si#1–O#3": 1.29, "Si#1–O#4": 0.27}, "isotopes_in_r²SCAN": [{"change": "³⁰Si in place of ²⁸Si at Si#1", "wavenumber_cm⁻¹": 826, "shift_cm⁻¹": -3.6}, {"change": "¹⁸O in place of ¹⁶O at O#3", "wavenumber_cm⁻¹": 802, "shift_cm⁻¹": -26.7}], "by_method_cm⁻¹": {"r²SCAN": 829, "HSE06": 840}, "methods'_range_as_%_of_their_mean": 1.3}], "light_atoms_in_r²SCAN": [{"atom": "Si#1", "neighbours_Å": {"O#2": 1.668, "O#3": 1.67, "O#4": 1.711, "O#5": 1.746}, "principal_axes": [{"axis": "-0.29 -0.10 0.95", "force_constant_eV/Å²": 36.7, "own_wavenumber_cm⁻¹": 597, "quartiles_cm⁻¹": [320, 540, 850]}, {"axis": "0.87 -0.45 0.22", "force_constant_eV/Å²": 30.5, "own_wavenumber_cm⁻¹": 544, "quartiles_cm⁻¹": [350, 530, 690]}, {"axis": "0.40 0.89 0.22", "force_constant_eV/Å²": 24.5, "own_wavenumber_cm⁻¹": 488, "quartiles_cm⁻¹": [270, 350, 630]}]}], "bonds_by_method_Å": {"mean from Si#1 to O#2, O#3 and O#4": {"r²SCAN": 1.683, "HSE06": 1.678}}, "host_crystal": {"primitive_cell_Å": ["0.0000 5.0301 0.0000", "0.0000 0.0000 5.0588", "5.2461 0.0000 0.0000"], "supercell_matrices": {"96 sites": [[0, 0, 2], [1, 2, 0], [-2, 0, 1]]}}, "run_times": ["r²SCAN relaxation, force constants and local modes, in VASP, in the small cell (96 atoms): 4,461 s on 16 vCPUs (Intel Xeon).", "HSE06 relaxation and displacements, in VASP, in the small cell (96 atoms): 9,413 s on 32 vCPUs (Intel Xeon).", "PBEsol relaxation and displacements, in VASP, in the small cell (96 atoms): 3,072 s on 16 vCPUs (Intel Xeon).", "RPBE relaxation and displacements, in VASP, in the small cell (96 atoms): 1,393 s on 16 vCPUs (Intel Xeon).", "r²SCAN single point at another spin, in VASP, in the small cell (96 atoms): 356 s on 32 vCPUs (AMD EPYC)."]}